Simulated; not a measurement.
{"formula": "RhGa4Al", "space_group": "I4/mcm", "property": "orbital make-up of the electronic states", "method": {"name": "r²SCAN, with Löwdin's projections of the states", "program": "our DFT code", "known_error": "In our tests on 61 crystals, our DFT code and VASP agreed within 0.05 eV on a centre and 1 point on a share nine times in ten, but another choice of orbitals often changes a share by 10 to 60% of itself, and typically moves a centre by 0.1 eV, or by 0.3 for an early metal's d and 0.7 for a metal's p."}, "notes": ["Our DFT code projects the states on free atoms' orbitals, made orthogonal by Löwdin's method, and our own script averages over energy, so counts and shares are approximate.", "A shell's centre is the mean energy of the middle 80% of its filled states, over all its element's atoms, and its marks are the means around their 10% and 90% points. Its count includes its share of the bonds, so a formally empty shell has one too.", "Energies are from the Fermi level, and states are counted down to −12 eV, or −17 for Ga 4s, Ga 4p and Al 3p. A shell may have gaps between its marks, so its centre is a mean and needn't be a level. Weight in a distant band can pull a mark far out, and the centre too.", "Densities of states are of both spins, and are converged to about 5%, except beside narrow peaks and in dips. Those at the Fermi level are averaged over about 0.1 eV, so beside a steep edge they take in its tail.", "The rest of the states lies in shells that aren't named, such as most elements' outer s, or in no orbital, as between the atoms. Most metals' empty p shells aren't projected on, so their neighbours' counts and shares take in part of that weight."], "values": {"filled_shells": {"Rh 4d": {"electrons_per_atom": 8.4, "centre_eV": -3.27, "lower_mark_eV": -5.3, "upper_mark_eV": -1.4}, "Ga 4s": {"electrons_per_atom": 1.1, "centre_eV": -6.19, "lower_mark_eV": -10.0, "upper_mark_eV": -1.5}, "Ga 4p": {"electrons_per_atom": 2.0, "centre_eV": -3.81, "lower_mark_eV": -8.7, "upper_mark_eV": -0.6}, "Al 3p": {"electrons_per_atom": 1.9, "centre_eV": -4.48, "lower_mark_eV": -8.9, "upper_mark_eV": -1.1}}, "states_at_the_fermi_level_per_eV_per_atom": 0.42, "mean_states_per_eV_per_atom_in_ranges_from_the_fermi_level": {"−1.5 to 0 eV": 0.42, "−0.3 to 0 eV": 0.38, "0 to 0.3 eV": 0.35, "0 to 1.5 eV": 0.21}, "shares_at_the_fermi_level_percent": {"Ga 4p": 59, "Ga 4s": 15, "Rh 4d": 12, "Al 3p": 6, "the rest": 8}, "states_at_the_fermi_level_per_eV_per_atom_of_its_element": {"Rh 4d": 0.31, "Ga 4s": 0.094, "Ga 4p": 0.38, "Al 3p": 0.16}}, "structure": {"cell": {"a": 6.41, "c": 9.614}, "sites": [["Rh", "4a", 0, 0, 0.25], ["Ga", "16l", 0.1502, 0.6502, 0.1418], ["Al", "4c", 0, 0, 0]], "relaxed_in": "r²SCAN", "starting_structure": "a guess, made by putting other elements into another crystal's structure, and relaxing or resizing it with learned potentials"}, "ground_state": {"method": "r²SCAN", "program": "our DFT code", "energy_above_hull_meV_per_atom": 27, "magnetic_order": "none"}, "notes_on_the_results": {"notes": ["Within 1.5 eV of the Fermi level the density of states, per eV and atom and averaged over about 0.1 eV, is highest (0.56) at the lower end of that range. Within 1.5 eV of the Fermi level it is lowest (0.11) at +0.80 eV."]}, "run_times": {"this_property": ["Our DFT code, r²SCAN single point with density of states (12 atoms, 8×8×8 k-mesh, 14×14×14 k-mesh for the density of states): 22 s on 16 vCPUs (AMD EPYC)."]}}